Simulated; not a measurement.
{"film": "amorphous In–Sn–Zn oxide (In:Sn:Zn = 3:1:2)", "defect": "an oxygen vacancy", "series": "Oxygen vacancies in amorphous In–Sn–Zn oxide (In:Sn:Zn = 3:1:2), from site to site", "method": "Plane-wave PAW DFT in our DFT code, at the one k-point (¼, ¼, ¼) and at the film's own fixed lattice. r²SCAN found the structures, with the middle of a smooth cutoff at 330 eV in the searches and then at 540 eV. HSE06, DD-PBE0 and HISS are single points at those structures, at 510 eV. DD-PBE0 has 1/ε∞ = 0.251 of exact exchange, by the film's calculated ε∞, and HISS is a double range-separated hybrid. An even number of electrons was relaxed without spin, and then tested for a lower magnetic state in r²SCAN, but in the hybrids only at saddles with a narrow gap. \"HSE06, relaxed\" is no single point, but has each structure converged again in HSE06. At each charge DFT relaxed starting structures about the site, and for a full shell that stayed there a learned potential proposed more. The lowest form at the site was taken, which needn't be the lowest in the cell. Where hops were searched, it then settled, step by step, into any lower minimum that it reaches with its electrons kept, either over less than 0.2 eV or, if that minimum is no hop away, by a way no higher than its lowest hop. Values are for the settled form unless they say otherwise. A vacancy lies at that O site of the perfect film which is left over when all O are matched to those by the least movement, so it can move while trapped electrons stay on some of the same metals. An ionised one often settles at another site, and its main level then includes that move. Annealing, which wasn't done, would let an ionised one find lower sites and the glass close up further about it, and so raise its levels. Where no other start held two electrons, some moved metals or an O by 1 to 3 Å to make room for them, and how fast such a form arises is unknown. A hop moves an O or H by over 1.5 Å to another site, or changes what an H is bonded to. It keeps any trapped electrons at every minimum and saddle on its way, and in r²SCAN has a barrier back of at least 0.15 eV. Its barrier is r²SCAN's highest saddle over the start, with no zero-point energy or correction for images. Where it has several, those within 0.1 eV of that one were tested too, and some lower ones, as where its prefactor is large. Its rate adds the waiting time over any of them that lengthens the wait by a quarter or more in some method. An untested one may still be the slowest. A rate is along that one way, and counts no time in any minimum but the start. A hop's end may fall further. A single hop may be undone, so these aren't the activation energies of diffusion. Climbing-image nudged elastic bands (NEBs) ran towards the likeliest neighbouring minima. A saddle was sought at each hump, and any that converged was relaxed down both sides, until saddles, or NEBs with no hump, joined the two ends, or a few rounds had run. The lowest hops found are given, with each sort of end in turn. Rates are from harmonic transition-state theory with quantum modes and no thermal expansion, times Skodje and Truhlar's tunnelling factor for a parabolic barrier. A prefactor is one saddle's rate divided by exp(−barrier/kT), so it includes the zero-point energy, which the barrier leaves out. Every method's rate has r²SCAN's prefactor, in which any other mode within 15 cm⁻¹ of zero counts as 15. The modes are the whole cell's, at the lower cutoff. Structures and charges are r²SCAN's. A metal counts as bonded to O and to H within 2.65 and 2.45 Å for In, 2.6 and 2.35 Å for Sn and 2.5 and 2.25 Å for Zn. A bond to O is broken or made if it passes that by 0.15 Å on both sides. Coordinates are in Å from the O, the vacant site, the H or the middle of two H.", "film's_making": "The film is modelled by 6 cubic and periodic cells of 145 atoms, with no surface and no hydrogen of their own. They're fully oxidised (In at +3, Sn at +4, Zn at +2), so no cation dopes them, and they have no carriers. A learned potential cooled each from a melt, at 30 K/ps from 1,900 to 700 K, at no pressure. Its cations began mixed at random, and cells so small can't show whether they would separate. r²SCAN relaxed the cells to zero pressure, though a cube keeps a shear stress, mostly of 1 to 2 GPa, and aged them: it put a vacancy (neutral, and +2) or a proton at each O, or a hydride beside each metal atom, relaxed, undid that and relaxed again, and kept forms that were over 0.04 eV lower with no O–O or metal–metal bond. A wider search can still find lower ones. A sputtered or ALD film isn't made so, and its structure may differ.", "known_errors": "A random sample of defects was repeated, across some tens of amorphous oxides of In or Sn with various other cations. At the same structures, 55 r²SCAN barriers differed in VASP by 0.04 eV (root mean square; 5% of their mean). Against the RPA at the same structures, 227 barriers differed by 14% of their mean in r²SCAN, 8% in HSE06, 7% in DD-PBE0 and 18% in HISS (root mean squares). On average r²SCAN's were 7% lower, and HISS's 7% higher. The following tests are of the same methods in amorphous In–Ga–Zn oxides, and not in this film. At 34 sites r²SCAN's search was repeated with twice the effort and another seed. Of their 50 lowest barriers, 37 stayed within 0.05 eV. The rest moved by a median of 24%, and three several-fold, mostly as the defect began in another form. At the full cutoff and with opposite finite differences, 12 hops' r²SCAN prefactors moved by 0.08 of a decade (root mean square; 20%), but the harmonic approximation itself wasn't tested. Converged again in cells eight times as large, in r²SCAN at the lower cutoff, 61 barriers moved by 0.10 eV (root mean square; 12% of their mean), and most where the defect rearranges the film widely. Nine more had saddles whose filled level lay over r²SCAN's conduction edge or within 0.3 eV of it, and at least four of those ionised. Even with their electrons kept at the defect, the nine fell by 25% on average (17% in HSE06 at those structures), and two by over 75%. ", "lab_check": "Nothing that this method gives for defects in this film has been checked against measurements. Against six measured amorphous oxides with Sn or Mg, HSE06's gaps were on average 31% too narrow, and HISS's and DD-PBE0's 12 and 15% off (root mean squares). What follows is of the same method in oxides of In, Ga and Zn alone. We found no measured barrier or rate that is known to be this defect's, so these values are unchecked. Models of films' anneals and transistors' drift that were built on like calculations have missed their tests against measurements.", "cell": {"atoms": "In30 Sn10 Zn20 O85", "side_Å": 12.26, "film's_density_g/cm³": 6.55}, "site": "cell 1, site 70 (In3Zn), an O that was chosen at random, apart from its cell's others, but its defect then led to a lower form of the cell, in which it needn't be a typical one", "charges": [{"charge": "+2", "start": {"vacant_O_site_in_the_perfect_film": {"its_metals_(and_how_many_O_each_has)": "Zn at 2.08 Å (5 O), In at 2.08 Å (6 O), In at 2.13 Å (5 O), In at 2.28 Å (6 O)", "Bader_charge_e": -1.27, "electron's_potential_energy_over_the_mean_at_O_eV": 0.51}}, "search": "11 relaxations at neighbouring places, 24 NEBs and 21 saddles", "hops": [{"hop": "the vacancy moves", "saddles_on_the_way": 2, "film's_change": {"furthest_move": "O by 1.88 Å", "move_over_0.5_Å": "5 O, 1 Zn and 1 In", "bonds_broken": "5 In–O and 1 Zn–O", "bonds_made": "5 In–O and 2 Zn–O"}, "saddle": {"its_unstable_mode_moves_most": "O", "moving_O's_metals": "Zn at 1.94 Å (4 O), In at 2.06 Å (5 O), In at 2.15 Å (6 O)", "atoms_within_3.5_Å_of_the_moving_O_xyz": "O 0.00 0.00 0.00; Zn 0.16 1.91 -0.34; In -0.68 -1.04 -1.64; In -0.61 -1.34 1.56; O -0.66 -2.59 -0.17; O 0.07 0.85 -2.63; In 2.31 -1.66 -0.44; O -0.64 2.43 1.45; O 0.42 -0.15 2.95; O 3.02 0.07 0.56; O 1.25 -1.69 -2.40; O -2.41 -0.35 2.16; O 1.92 -2.04 1.74; O 1.91 2.77 0.02", "imaginary_wavenumber_cm⁻¹": 66}, "end": {"metals_about_the_emptied_site": "In2Zn"}, "end_over_the_start_eV": {"r²SCAN": 0.29, "HSE06": 0.57, "DD-PBE0": 0.57, "HISS": 0.96, "HSE06, relaxed": 0.56}, "barrier_eV": {"r²SCAN": 0.5, "HSE06": 0.61, "DD-PBE0": 0.61, "HISS": 0.8}, "barrier's_range_across_methods": {"eV": 0.3, "percent_of_their_mean": 48}, "zero-point_change_eV": -0.07, "rates": {"100 °C": {"prefactor_THz": 390.0, "log10_of_the_rate_per_second": {"r²SCAN": 7.8, "HSE06": 6.3, "DD-PBE0": 6.3, "HISS": 3.7}, "range_in_decades": 4.1}, "250 °C": {"prefactor_THz": 320.0, "log10_of_the_rate_per_second": {"r²SCAN": 9.7, "HSE06": 8.6, "DD-PBE0": 8.6, "HISS": 6.8}, "range_in_decades": 2.9}, "400 °C": {"prefactor_THz": 290.0, "log10_of_the_rate_per_second": {"r²SCAN": 10.7, "HSE06": 9.9, "DD-PBE0": 9.9, "HISS": 8.4}, "range_in_decades": 2.3}}, "notes": ["At the saddle, a run in relaxed HSE06 failed.", "In HSE06, DD-PBE0 and HISS there is little or no barrier back, so the end wouldn't last."]}, {"hop": "the vacancy moves", "saddles_on_the_way": 2, "film's_change": {"furthest_move": "O by 2.12 Å", "move_over_0.5_Å": "4 O", "bonds_broken": "4 In–O and 3 Zn–O", "bonds_made": "3 In–O and 2 Zn–O"}, "saddle": {"its_unstable_mode_moves_most": "O", "moving_O's_metals": "In at 2.01 Å (4 O), In at 2.05 Å (5 O), In at 2.62 Å (6 O)", "atoms_within_3.5_Å_of_the_moving_O_xyz": "O 0.00 0.00 0.00; In -1.83 -0.84 -0.01; In 1.59 -0.69 1.09; In 0.95 1.24 -2.10; O 1.60 2.10 -0.31; In -0.13 2.62 0.52; O -1.25 1.68 -1.77; O -1.60 -2.76 0.80; O -0.35 2.07 2.65; O -0.03 -0.30 -3.42; O 3.33 0.32 0.86; Zn 0.36 -2.03 -2.79", "imaginary_wavenumber_cm⁻¹": 53}, "end": {"metals_about_the_emptied_site": "In3Zn"}, "end_over_the_start_eV": {"r²SCAN": -0.03, "HSE06": -0.15, "DD-PBE0": -0.15, "HISS": -0.24, "HSE06, relaxed": -0.16}, "barrier_eV": {"r²SCAN": 0.67, "HSE06": 0.59, "DD-PBE0": 0.59, "HISS": 0.54, "HSE06, relaxed": 0.59}, "barrier's_range_across_methods": {"eV": 0.12, "percent_of_their_mean": 21}, "zero-point_change_eV": 0.01, "rates": {"100 °C": {"prefactor_THz": 11.0, "log10_of_the_rate_per_second": {"r²SCAN": 4.0, "HSE06": 5.1, "DD-PBE0": 5.1, "HISS": 5.7, "HSE06, relaxed": 5.1}, "range_in_decades": 1.7}, "250 °C": {"prefactor_THz": 13.0, "log10_of_the_rate_per_second": {"r²SCAN": 6.7, "HSE06": 7.5, "DD-PBE0": 7.4, "HISS": 7.9, "HSE06, relaxed": 7.4}, "range_in_decades": 1.2}, "400 °C": {"prefactor_THz": 13.0, "log10_of_the_rate_per_second": {"r²SCAN": 8.1, "HSE06": 8.7, "DD-PBE0": 8.7, "HISS": 9.0, "HSE06, relaxed": 8.7}, "range_in_decades": 0.9}}}, {"hop": "the vacancy moves", "saddles_on_the_way": 2, "film's_change": {"furthest_move": "O by 2.13 Å", "move_over_0.5_Å": "2 O and 1 In", "bonds_broken": "3 In–O", "bonds_made": "3 In–O and 1 Zn–O"}, "saddle": {"its_unstable_mode_moves_most": "O", "moving_O's_metals": "In at 2.00 Å (5 O), In at 2.11 Å (5 O), In at 2.34 Å (6 O), In at 2.55 Å (6 O)", "atoms_within_3.5_Å_of_the_moving_O_xyz": "O 0.00 0.00 0.00; In -0.45 1.92 0.36; In 1.40 -1.57 0.25; In -1.77 -1.40 -0.64; O 0.15 -1.94 -1.48; In 0.47 0.05 -2.50; O -1.66 0.50 -1.99; O -0.71 1.42 2.47; O 3.00 -0.24 0.47; Zn -0.68 -0.38 3.28; O -2.49 2.33 0.50; O -0.42 3.06 -1.58", "imaginary_wavenumber_cm⁻¹": 103}, "end": {"metals_about_the_emptied_site": "In3"}, "end_over_the_start_eV": {"r²SCAN": 0.85, "HSE06": 0.8, "DD-PBE0": 0.8, "HISS": 0.8, "HSE06, relaxed": 0.79}, "barrier_eV": {"r²SCAN": 1.07, "HSE06": 0.99, "DD-PBE0": 0.99, "HISS": 0.95, "HSE06, relaxed": 0.99}, "barrier's_range_across_methods": {"eV": 0.12, "percent_of_their_mean": 12}, "zero-point_change_eV": 0.02, "rates": {"100 °C": {"prefactor_THz": 1.6, "log10_of_the_rate_per_second": {"r²SCAN": -2.2, "HSE06": -1.2, "DD-PBE0": -1.2, "HISS": -0.6, "HSE06, relaxed": -1.2}, "range_in_decades": 1.7}, "250 °C": {"prefactor_THz": 1.8, "log10_of_the_rate_per_second": {"r²SCAN": 2.0, "HSE06": 2.7, "DD-PBE0": 2.7, "HISS": 3.1, "HSE06, relaxed": 2.7}, "range_in_decades": 1.2}, "400 °C": {"prefactor_THz": 2.0, "log10_of_the_rate_per_second": {"r²SCAN": 4.3, "HSE06": 4.9, "DD-PBE0": 4.8, "HISS": 5.2, "HSE06, relaxed": 4.9}, "range_in_decades": 0.9}}}]}, {"charge": "0", "start": {"vacant_O_site_in_the_perfect_film": {"its_metals_(and_how_many_O_each_has)": "Zn at 2.08 Å (5 O), In at 2.08 Å (6 O), In at 2.13 Å (5 O), In at 2.28 Å (6 O)", "Bader_charge_e": -1.27, "electron's_potential_energy_over_the_mean_at_O_eV": 0.51}, "trapped_electrons": {"of_the_highest_filled_level": "In with 3 O has 24% (and gains 0.82 e), In with 4 O has 10% (and gains 0.33 e)", "closest_of_those_metals": "In–In at 2.90 Å, against 3.20 in the perfect film"}}, "search": "12 relaxations at neighbouring places, 11 NEBs and 21 saddles", "ionising": "It can give electrons to the conduction band. In r²SCAN the lowest such way found has its top 0.39 eV over the start. That is only an upper bound, and has no rate, since the band lies well over its true edge at this k-point.", "hops": "None with a converged saddle and its electrons trapped all the way was found within about 3.5 eV, which doesn't show that there is none.", "notes": ["The search went on past any minimum in which its electrons stayed on the same two metals, or in the same lone pair of a Sn, Sb or Ge, and counted that as its own site."]}], "note_on_the_runs": "A run of rough relaxations has up to four, with the time of all and the steps of the longest.", "run_times": ["rough r²SCAN relaxations of a search, in our DFT code, 12 runs (144 atoms): 326 to 1,243 s each on 4 vCPUs (AMD EPYC, Intel Xeon).", "rough r²SCAN bands, with their saddles and descents, in our DFT code, 76 runs (144 atoms): 108 to 2,771 s each on 4 vCPUs (AMD EPYC, Intel Xeon).", "r²SCAN saddle search and single point, in our DFT code, 4 runs (144 atoms): 261 to 514 s each on 8 vCPUs (AMD EPYC, Intel Xeon).", "single points in HSE06, DD-PBE0, HISS, with the search for lower states, in our DFT code, 6 runs (144 atoms): 35 to 72 s each on one H100.", "r²SCAN relaxation and single point, in our DFT code, 3 runs (144 atoms): 142 to 430 s each on 8 vCPUs (AMD EPYC, Intel Xeon).", "HSE06 relaxation and single point, in our DFT code, 3 runs (144 atoms): 22 to 25 s each on one H100.", "the whole cell's rough r²SCAN force constants, by finite differences, in our DFT code, 4 runs (144 atoms): 150 to 230 s each on one H100.", "HSE06 saddle search and single point, in our DFT code, 2 runs (144 atoms): 33 to 34 s each on one H100."]}